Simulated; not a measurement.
{"material": "A monolayer of SnGeSe₂ (Ge and Se above, Sn and Se below), of SnS's type, with 180° walls", "series": ["180° walls in monolayers of SnS's type, with X and Se above, Sn and Se below: the element X changes", "180° walls in monolayers of SnS's type, with Ge and Se above, X and Se below: the element X changes", "180° walls in monolayers of SnS's type, with Ge and X above, Sn and X below: the element X changes"], "method": "Plane-wave PAW DFT in VASP, with static nuclei and no spin or spin–orbit coupling, for a free-standing layer. The layer's type of structure is assumed, and it may never have been made in that form. Stripes of the two polarities, with two uncharged walls along the first lattice vector, are relaxed in r²SCAN+rVV10, PBEsol and LDA, each on its own uniform layer's lattice, at 600 eV and 8×1 k-points in the wider cell. The starts aren't shaken, so a wall may be at a minimum or at the top of its barrier to motion, and no reconstruction was searched for. The FFT grids are set by hand, so that compared runs share them, and VASP warns wherever one is under its accurate size.", "definitions": "The layer has two puckered planes, in a rectangular cell of 4 atoms. Its polar shift is the metals' along x (armchair), against the chalcogens that they face across the layer. A wall's energy is half the stripes' over the uniform layer's in the same cell, per length, and is negative if stripes are preferred. It's a lone wall's only where the stripes reach nearly the whole uniform shift. Its width is twice the uniform shift over the steepest gradient between rows, and so can't be much under their spacing. This layer's rows alternate even with no walls, so for the width and the share each row's shift is scaled by its own uniform one. The share is then a mean over neighbouring rows.", "known_errors": ["These walls weren't checked against measurements. Their energy follows the depth of the polar well, which differs widely between the methods."], "doubts": ["Some of these results are doubtful; see the notes after them."], "walls that start on a row with an upper metal, in a period of 6 cells": {"energy_of_a_wall_meV_per_A": {"r²SCAN+rVV10": 117.32, "PBEsol": 27.5, "LDA": 25.89}, "share_of_the_uniform_shift_that_the_stripes_reach": {"r²SCAN+rVV10": 1.0, "PBEsol": 0.72, "LDA": 0.68}, "r²SCAN+rVV10": {"distance_between_walls_A": 11.9, "polar_shift_of_each_row_A": [0.0, 0.32, 0.517, 0.479, 0.517, 0.32, 0.0, -0.32, -0.517, -0.479, -0.517, -0.32], "polar_shifts_of_the_first_two_rows_with_no_walls_A": [0.479, 0.519]}}, "walls that start on a row with an upper metal, in a period of 10 cells": {"energy_of_a_wall_meV_per_A": {"r²SCAN+rVV10": 117.2, "PBEsol": 30.03, "LDA": 28.61}, "width_A": {"r²SCAN+rVV10": 6.4, "PBEsol": 7.7}, "share_of_the_uniform_shift_that_the_stripes_reach": {"r²SCAN+rVV10": 1.0, "PBEsol": 0.91, "LDA": 0.9}, "r²SCAN+rVV10": {"distance_between_walls_A": 19.8, "polar_shift_of_each_row_A": [0.0, 0.327, 0.525, 0.502, 0.469, 0.518, 0.469, 0.502, 0.525, 0.327, 0.0, -0.327, -0.525, -0.502, -0.469, -0.518, -0.469, -0.502, -0.525, -0.327], "polar_shifts_of_the_first_two_rows_with_no_walls_A": [0.479, 0.519]}}, "walls that start between two rows, in a period of 6 cells": {"they_relax_to_another_form": {"change": "The whole layer's shift turns partly along y.", "its_energy_over_the_uniform_layer's_meV_per_cell": {"PBEsol": 33.1}}, "energy_of_a_wall_meV_per_A": {"r²SCAN+rVV10": 107.09, "LDA": 25.81}, "share_of_the_uniform_shift_that_the_stripes_reach": {"r²SCAN+rVV10": 0.94, "LDA": 0.68}, "r²SCAN+rVV10": {"distance_between_walls_A": 11.9, "polar_shift_of_each_row_A": [-0.439, 0.071, 0.437, 0.482, 0.467, 0.438, 0.439, -0.071, -0.437, -0.482, -0.467, -0.438], "polar_shifts_of_the_first_two_rows_with_no_walls_A": [0.479, 0.519]}}, "walls that start between two rows, in a period of 10 cells": {"energy_of_a_wall_meV_per_A": {"r²SCAN+rVV10": 106.59, "PBEsol": 29.86, "LDA": 28.51}, "width_A": {"r²SCAN+rVV10": 3.8}, "share_of_the_uniform_shift_that_the_stripes_reach": {"r²SCAN+rVV10": 0.99, "PBEsol": 0.9, "LDA": 0.88}, "r²SCAN+rVV10": {"distance_between_walls_A": 19.8, "polar_shift_of_each_row_A": [-0.445, 0.068, 0.451, 0.494, 0.469, 0.514, 0.475, 0.512, 0.476, 0.45, 0.445, -0.068, -0.451, -0.494, -0.469, -0.514, -0.475, -0.512, -0.476, -0.45], "polar_shifts_of_the_first_two_rows_with_no_walls_A": [0.479, 0.519]}}, "walls that start on a row with a lower metal, in a period of 6 cells": {"energy_of_a_wall_meV_per_A": {"r²SCAN+rVV10": 107.06, "PBEsol": 27.28, "LDA": 25.78}, "share_of_the_uniform_shift_that_the_stripes_reach": {"r²SCAN+rVV10": 0.93, "PBEsol": 0.72, "LDA": 0.69}, "r²SCAN+rVV10": {"distance_between_walls_A": 11.9, "polar_shift_of_each_row_A": [-0.441, 0.0, 0.441, 0.464, 0.467, 0.464, 0.441, 0.0, -0.441, -0.464, -0.467, -0.464], "polar_shifts_of_the_first_two_rows_with_no_walls_A": [0.479, 0.519]}}, "walls that start on a row with a lower metal, in a period of 10 cells": {"energy_of_a_wall_meV_per_A": {"r²SCAN+rVV10": 106.54, "PBEsol": 29.81, "LDA": 28.48}, "width_A": {"r²SCAN+rVV10": 4.3}, "share_of_the_uniform_shift_that_the_stripes_reach": {"r²SCAN+rVV10": 0.99, "PBEsol": 0.9, "LDA": 0.88}, "r²SCAN+rVV10": {"distance_between_walls_A": 19.8, "polar_shift_of_each_row_A": [-0.45, 0.0, 0.45, 0.475, 0.473, 0.513, 0.474, 0.513, 0.473, 0.475, 0.45, 0.0, -0.45, -0.475, -0.473, -0.513, -0.474, -0.513, -0.473, -0.475], "polar_shifts_of_the_first_two_rows_with_no_walls_A": [0.479, 0.519]}}, "lower_wall_in_the_wider_stripes": {"r²SCAN+rVV10": "on a row with a lower metal", "PBEsol": "on a row with a lower metal", "LDA": "too close to tell"}, "methods_agree_on_its_energy's_sign": "yes", "r²SCAN+rVV10_structure_of_the_wider_stripes_with_walls_on_a_row_with_a_lower_metal": {"cell_A": [[4.5985, 0.0, 0.0], [0.0, 39.5648, 0.0], [0.0, 0.0, 17.0]], "fractional_positions": {"Ge": "0.9344 0.9992 0.5796; 0.1565 0.1008 0.5796; 0.1739 0.2011 0.5799; 0.1770 0.3000 0.5791; 0.1739 0.3989 0.5799; 0.1565 0.4992 0.5796; 0.9344 0.6008 0.5796; 0.9170 0.7011 0.5799; 0.9140 0.8000 0.5791; 0.9170 0.8989 0.5799", "Sn": "0.5455 0.0500 0.4279; 0.6435 0.1503 0.4204; 0.6599 0.2501 0.4164; 0.6599 0.3499 0.4164; 0.6435 0.4497 0.4204; 0.5455 0.5500 0.4279; 0.4474 0.6503 0.4204; 0.4310 0.7501 0.4164; 0.4310 0.8499 0.4164; 0.4474 0.9497 0.4204", "Se": "0.5455 0.0500 0.5838; 0.0324 0.0006 0.4355; 0.5401 0.1509 0.5760; 0.0585 0.0994 0.4355; 0.5483 0.2505 0.5724; 0.0711 0.1999 0.4343; 0.5483 0.3495 0.5724; 0.0739 0.3000 0.4333; 0.5401 0.4491 0.5760; 0.0711 0.4001 0.4343; 0.5455 0.5500 0.5838; 0.0585 0.5006 0.4355; 0.5508 0.6509 0.5760; 0.0324 0.5994 0.4355; 0.5426 0.7505 0.5724; 0.0199 0.6999 0.4343; 0.5426 0.8495 0.5724; 0.0170 0.8000 0.4333; 0.5508 0.9491 0.5760; 0.0199 0.9001 0.4343"}}, "notes_on_the_results": {"doubts": ["In PBEsol and LDA even the wider stripes stay under 90% of the uniform shift, so the walls overlap. Their energy then isn't a lone wall's, and no width is given."]}, "run_times": ["r²SCAN+rVV10 relaxation in VASP, 3 runs (4 atoms): 278 to 1,030 s each on 16 vCPUs (AMD EPYC, Intel Xeon).", "r²SCAN+rVV10 relaxation in VASP, 16 runs (24 to 40 atoms): 718 to 10,095 s each on 32 vCPUs (AMD EPYC, Intel Xeon).", "PBEsol relaxation in VASP, 2 runs (4 atoms): 220 to 908 s each on 8 vCPUs (AMD EPYC).", "PBEsol relaxation in VASP (4 atoms): 350 s on 16 vCPUs (AMD EPYC).", "PBEsol relaxation in VASP, 15 runs (24 to 40 atoms): 295 to 7,395 s each on 32 vCPUs (AMD EPYC, Intel Xeon).", "LDA relaxation in VASP, 2 runs (4 atoms): 149 to 696 s each on 8 vCPUs (AMD EPYC).", "LDA relaxation in VASP (4 atoms): 492 s on 16 vCPUs (AMD EPYC).", "LDA relaxation in VASP, 12 runs (24 to 40 atoms): 284 to 3,459 s each on 32 vCPUs (AMD EPYC, Intel Xeon)."]}